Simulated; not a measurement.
{"material": "P2₁/c Ba₂Bi₂O₅(10-1) on P-3m1 CaCd₂P₂(0001)", "family": "junctions of semiconductors and insulators", "design": {"substrate": "CaCd2P2", "film": "Ba2Bi2O5", "fit": 1}, "method": "One abrupt interface between two stoichiometric slabs in vacuum, at 0 K, with the film strained to the substrate. Indices are on the axes of each space group's standard setting. Each crystal was relaxed beforehand in r²SCAN+rVV10 in VASP. The learned potential PET-MAD ranked its faces and endings, and with D3 chose the arrangement, and but for magnetic metals and some other magnets set the film's thinning and inner displacements and each slab's far face, which DFT holds as they are. r²SCAN+rVV10 in our DFT code (PAW, 480 eV, dipole correction) relaxed up to 6 Å on each side of the interface, and the same atoms of each slab alone, for up to three pairs of endings. The values are those of the pair with the highest work of separation less the cost of its two cuts, which is the potential's less what the bare slabs gain in DFT. Band edges are those of the unstrained bulk crystals in HSE06, plus any spin–orbit shift from r²SCAN in VASP, lined up by the atoms' potentials in each slab's middle, and followed to the interface along any field there.", "check_against_measurements": {"summary": "The valence offsets were compared with published measurements on 103 pairs, whatever face was measured, and the conduction offsets on 40, many of them derived from measured gaps. They were 0.91 and 0.93 eV off (root mean square). Half of the valence offsets were within 0.38 eV, but 19 missed by over 1 eV, and the worst by 3.9 eV. Sorted afterwards, those with a face that is said to be made neutral by a partly filled plane, or with a warning of a field, did no better than predicting no change, and those with a gap of over 6 eV were about 1.2 eV off. The work and the dipole are unchecked. About a fifth of the library was added after this comparison: most of its magnets, ordered alloys and semimetals, every crystal of over 24 atoms, and those with Pr, Nd or a noble gas.", "properties": {"valence offset": {"bar": "missed, with a mean error in a change of 0.92 eV, against a bar of 0.35 and 1.76 for predicting no change", "least_change_taken_as_resolved": "0.95 eV"}, "conduction offset": {"bar": "missed, with a mean error in a change of 0.70 eV, against a bar of 0.35 and 1.42 for predicting no change", "least_change_taken_as_resolved": "0.95 eV"}}}, "warnings": ["Nothing tests how far the two crystals would react in time, or whether this interface could be grown. Other faces, endings or oxygen contents can give very different values."], "substrate": {"formula": "CaCd2P2", "space_group": "P-3m1", "lattice_lengths_A": [4.277, 4.277, 7.011], "face": "(0001)", "cells_in_the_ending": 1, "outer_planes_before_relaxing": "Cd, P at 0.9 Å, Ca at 2.5 Å", "on_the_relaxed_bare_face": "each element's outermost atom lies at a depth of 0.0 Å for Cd, 0.6 Å for P and 2.3 Å for Ca", "hse06_gap_eV": 1.62, "r2scan_rvv10_gap_without_spin_orbit_coupling_eV": 1.33, "spin_orbit_coupling_included": true, "bare_ionisation_energy_eV": 4.39, "bare_electron_affinity_eV": 2.77}, "film": {"formula": "Ba2Bi2O5", "space_group": "P2_1/c", "lattice_lengths_A": [7.339, 7.543, 6.07], "face": "(10-1)", "cells_in_the_ending": 1, "outer_planes_before_relaxing": "BaBiO, O at 0.4 Å, O at 0.8 Å, BiO at 1.2 Å", "on_the_relaxed_bare_face": "each element's outermost atom lies at a depth of 0.0 Å for Ba, 0.2 Å for O and 0.3 Å for Bi", "note": "The lattice lengths are the unstrained crystal's, and the bare levels the strained film's.", "hse06_gap_eV": 2.73, "r2scan_rvv10_gap_without_spin_orbit_coupling_eV": 2.18, "spin_orbit_coupling_included": true, "bare_ionisation_energy_eV": 4.43, "bare_electron_affinity_eV": 1.71}, "fit": "1 cell of Ba₂Bi₂O₅(10-1) on 4 of CaCd₂P₂(0001), with [010] along [1-100], in 63.4 Å² and 152 atoms; the film is strained by −0.8% and −1.8% in the plane and +1.7% along its normal", "values": {"valence_offset_eV": -1.84, "conduction_offset_eV": -0.73, "work_of_separation_J_per_m2": 0.67, "shortest_distance_across_A": 2.31, "interface_dipole_eV": -1.79, "alignment": "staggered (type II), with the lower conduction edge in Ba₂Bi₂O₅ and the higher valence edge in CaCd₂P₂"}, "standard_errors": {}, "definitions": {"valence_offset_eV": "The film's valence edge less the substrate's.", "conduction_offset_eV": "The film's conduction edge less the substrate's.", "work_of_separation_J_per_m2": "The energy to part the interface into two relaxed slabs, with the film still strained.", "shortest_distance_across_A": "The shortest distance between an atom of the substrate and one of the film.", "interface_dipole_eV": "How far joining raises the film's levels against the substrate's, from where a common vacuum level puts them."}, "search": ["the learned potential PET-MAD, with D3's dispersion, relaxed 32 placings, and has a work of separation of 0.71 J/m² for this one", "CaCd₂P₂ ends, before relaxing and in one cell of its face, in Cd, P at 0.9 Å, Ca at 2.5 Å", "Ba₂Bi₂O₅ ends, before relaxing and in one cell of its face, in BaBiO, O at 0.4 Å, O at 0.8 Å, BiO at 1.2 Å"], "other_endings": [], "bonding": "shortest distance across 2.31 Å (O–Cd, the film's atom first); contacts within 1.17 times their covalent radii and 0.7 Å of both atoms' shortest: O–Cd 3.2 per nm² at 2.31–2.37 Å, Bi–Cd 1.6 per nm² at 3.25 Å, Ba–P 1.6 per nm² at 3.28 Å", "structure": {"cell_A": [[0.0, 7.409, 0.0], [-8.555, 0.0, 0.0], [0.0, 0.0, 60.48]], "symbols": "Cd P Ca P Cd Cd P Ca P Cd Cd P Ca P Cd Cd P Ca P Cd Cd P Ca P Cd Cd P Ca P Cd Cd P Ca P Cd Cd P Ca P Cd Cd P Ca P Cd Cd P Ca P Cd Cd P Ca P Cd Cd P Ca P Cd Cd P Ca P Cd Cd P Ca P Cd Cd P Ca P Cd Cd P Ca P Cd O Ba Bi O O O Bi Ba O O Ba Bi O O O Bi Ba O O Ba Bi O O O Bi Ba O O Ba Bi O O O Bi Ba O O Ba Bi O O O Bi Ba O O Ba Bi O O O Bi Ba O O Ba Bi O O O Bi Ba O O Ba Bi O O O Bi Ba O", "substrate_atoms": 80, "positions_from_the_learned_potential_A": [[-2.14, 1.24, 6.63], [-4.28, 2.47, 7.17], [-4.28, 0.0, 8.95], [-2.14, 1.24, 10.61], [-4.28, 2.47, 11.45], [-2.14, 1.23, 13.38], [-4.28, 2.47, 14.24], [-4.28, 7.41, 15.92], [-2.14, 1.23, 17.6], [-4.28, 2.47, 18.46], [-2.14, 1.23, 20.39], [-4.28, 2.47, 21.25], [-4.28, 7.41, 22.93], [-2.14, 1.23, 24.61], [-4.28, 2.47, 25.47], [-2.14, 1.23, 27.4], [-4.28, 2.46, 28.22], [-4.27, 0.06, 30.03], [-2.28, 1.31, 31.84], [-4.41, 2.74, 32.62], [-4.28, 4.94, 6.63], [-6.42, 6.18, 7.17], [-6.42, 3.71, 8.95], [-4.28, 4.94, 10.61], [-6.42, 6.17, 11.45], [-4.28, 4.94, 13.38], [-6.42, 6.17, 14.24], [-6.42, 3.7, 15.92], [-4.28, 4.94, 17.6], [-6.42, 6.17, 18.46], [-4.28, 4.94, 20.39], [-6.42, 6.17, 21.25], [-6.42, 3.7, 22.93], [-4.28, 4.94, 24.61], [-6.42, 6.17, 25.47], [-4.28, 4.94, 27.4], [-6.41, 6.18, 28.22], [-6.34, 3.69, 29.9], [-4.21, 5.06, 31.54], [-6.54, 6.03, 32.24], [-6.42, 1.24, 6.63], [-0.0, 2.47, 7.17], [-8.55, 0.0, 8.95], [-6.42, 1.24, 10.61], [-0.0, 2.47, 11.45], [-6.42, 1.23, 13.38], [-0.0, 2.47, 14.24], [0.0, 0.0, 15.92], [-6.42, 1.23, 17.6], [-0.0, 2.47, 18.46], [-6.42, 1.23, 20.39], [-0.0, 2.47, 21.25], [0.0, 0.0, 22.93], [-6.42, 1.23, 24.61], [-0.0, 2.47, 25.47], [-6.42, 1.23, 27.4], [-0.0, 2.46, 28.24], [-8.55, 7.36, 29.84], [-6.37, 1.19, 31.9], [-0.02, 2.34, 32.08], [-0.0, 4.94, 6.63], [-2.14, 6.18, 7.17], [-2.14, 3.71, 8.95], [-8.55, 4.94, 10.61], [-2.14, 6.17, 11.45], [-0.0, 4.94, 13.38], [-2.14, 6.17, 14.24], [-2.14, 3.7, 15.92], [-0.0, 4.94, 17.6], [-2.14, 6.17, 18.46], [-0.0, 4.94, 20.39], [-2.14, 6.17, 21.25], [-2.14, 3.7, 22.93], [-0.0, 4.94, 24.61], [-2.14, 6.17, 25.47], [-0.0, 4.94, 27.4], [-2.15, 6.18, 28.22], [-2.23, 3.71, 29.93], [-0.03, 4.85, 31.37], [-1.82, 6.29, 32.44], [-7.75, 1.67, 53.67], [-1.74, 2.47, 53.85], [-5.96, 0.65, 53.56], [-2.08, 0.18, 53.23], [-4.38, 2.85, 53.15], [-6.7, 6.31, 52.72], [-3.1, 5.97, 52.55], [-6.97, 3.85, 52.39], [-1.43, 4.71, 52.39], [-5.8, 1.12, 51.43], [-0.13, 7.39, 51.44], [-4.07, 2.29, 51.11], [-0.23, 2.47, 50.81], [-2.86, 6.66, 50.56], [-5.22, 3.81, 50.31], [-1.37, 4.0, 50.03], [-5.5, 6.3, 49.81], [-8.19, 5.16, 49.75], [-4.29, 1.42, 48.76], [-7.02, 2.56, 48.71], [-2.55, 0.3, 48.47], [-7.23, 0.07, 48.26], [-1.15, 3.11, 47.96], [-3.63, 6.15, 47.66], [-8.3, 5.92, 47.44], [-3.82, 3.66, 47.21], [-6.55, 4.81, 47.15], [-2.65, 1.13, 46.17], [-5.39, 7.36, 46.1], [-0.88, 2.21, 45.89], [-5.6, 2.44, 45.66], [-8.05, 6.82, 45.37], [-1.95, 3.78, 45.09], [-6.67, 4.01, 44.85], [-2.16, 6.27, 44.64], [-4.9, 5.09, 44.57], [-0.99, 1.42, 43.6], [-3.72, 2.56, 43.54], [-7.8, 0.3, 43.3], [-3.93, 0.07, 43.09], [-6.41, 3.11, 42.79], [-0.33, 6.15, 42.49], [-5.0, 5.92, 42.28], [-0.52, 3.66, 42.04], [-3.25, 4.81, 41.98], [-7.91, 1.13, 41.01], [-2.09, 7.36, 40.94], [-6.13, 2.21, 40.73], [-2.3, 2.44, 40.49], [-4.75, 6.82, 40.21], [-7.2, 3.78, 39.92], [-3.37, 4.01, 39.68], [-7.41, 6.27, 39.4], [-1.62, 5.13, 39.36], [-6.26, 1.39, 38.41], [-0.37, 2.59, 38.36], [-4.49, 0.29, 38.16], [-0.71, 0.15, 37.79], [-2.95, 3.17, 37.48], [-5.54, 6.13, 37.32], [-1.78, 5.92, 37.13], [-5.76, 3.59, 36.78], [-8.51, 4.95, 36.84], [-4.47, 1.01, 35.92], [-7.44, 0.14, 35.72], [-2.77, 2.18, 35.58], [-7.83, 2.56, 35.73], [-1.5, 6.2, 34.8], [-3.99, 3.57, 34.72], [-0.01, 4.27, 34.69], [-4.24, 6.12, 34.62], [-6.76, 5.31, 34.46]], "relaxed_positions_A": [[-2.14, 1.24, 6.63], [-4.28, 2.47, 7.17], [-4.28, 0.0, 8.95], [-2.14, 1.24, 10.61], [-4.28, 2.47, 11.45], [-2.14, 1.23, 13.38], [-4.28, 2.47, 14.24], [-4.28, 7.41, 15.92], [-2.14, 1.23, 17.6], [-4.28, 2.47, 18.46], [-2.14, 1.23, 20.39], [-4.28, 2.47, 21.25], [-4.28, 7.41, 22.93], [-2.14, 1.23, 24.61], [-4.28, 2.47, 25.47], [-2.14, 1.23, 27.4], [-4.28, 2.46, 28.24], [-4.27, 0.06, 30.01], [-2.27, 1.31, 31.89], [-4.39, 2.74, 32.67], [-4.28, 4.94, 6.63], [-6.42, 6.18, 7.17], [-6.42, 3.71, 8.95], [-4.28, 4.94, 10.61], [-6.42, 6.17, 11.45], [-4.28, 4.94, 13.38], [-6.42, 6.17, 14.24], [-6.42, 3.7, 15.92], [-4.28, 4.94, 17.6], [-6.42, 6.17, 18.46], [-4.28, 4.94, 20.39], [-6.42, 6.17, 21.25], [-6.42, 3.7, 22.93], [-4.28, 4.94, 24.61], [-6.42, 6.17, 25.47], [-4.28, 4.94, 27.4], [-6.41, 6.17, 28.25], [-6.34, 3.68, 29.92], [-4.2, 5.05, 31.57], [-6.52, 6.03, 32.27], [-6.42, 1.24, 6.63], [-0.0, 2.47, 7.17], [-8.55, 0.0, 8.95], [-6.42, 1.24, 10.61], [0.0, 2.47, 11.45], [-6.42, 1.23, 13.38], [0.0, 2.47, 14.24], [0.0, 0.0, 15.92], [-6.42, 1.23, 17.6], [0.0, 2.47, 18.46], [-6.42, 1.23, 20.39], [0.0, 2.47, 21.25], [0.0, 0.0, 22.93], [-6.42, 1.23, 24.61], [0.0, 2.47, 25.47], [-6.42, 1.23, 27.4], [0.0, 2.46, 28.27], [-8.54, 7.36, 29.85], [-6.36, 1.2, 31.93], [-0.01, 2.35, 32.11], [-0.0, 4.94, 6.63], [-2.14, 6.18, 7.17], [-2.14, 3.71, 8.95], [-8.55, 4.94, 10.61], [-2.14, 6.17, 11.45], [0.0, 4.94, 13.38], [-2.14, 6.17, 14.24], [-2.14, 3.7, 15.92], [0.0, 4.94, 17.6], [-2.14, 6.17, 18.46], [0.0, 4.94, 20.39], [-2.14, 6.17, 21.25], [-2.14, 3.7, 22.93], [0.0, 4.94, 24.61], [-2.14, 6.17, 25.47], [0.0, 4.94, 27.4], [-2.14, 6.18, 28.24], [-2.22, 3.7, 29.93], [-0.02, 4.87, 31.41], [-1.88, 6.26, 32.41], [-7.77, 1.67, 53.68], [-1.77, 2.46, 53.86], [-5.99, 0.65, 53.58], [-2.1, 0.17, 53.25], [-4.41, 2.85, 53.16], [-6.72, 6.3, 52.74], [-3.13, 5.96, 52.56], [-7.0, 3.85, 52.4], [-1.46, 4.71, 52.4], [-5.83, 1.11, 51.44], [-0.15, 7.39, 51.46], [-4.1, 2.29, 51.12], [-0.25, 2.47, 50.83], [-2.88, 6.65, 50.57], [-5.25, 3.81, 50.32], [-1.39, 4.0, 50.05], [-5.53, 6.3, 49.82], [-8.22, 5.16, 49.77], [-4.32, 1.42, 48.78], [-7.05, 2.56, 48.72], [-2.57, 0.29, 48.48], [-7.26, 0.07, 48.27], [-1.18, 3.1, 47.98], [-3.65, 6.15, 47.68], [-8.33, 5.92, 47.46], [-3.85, 3.65, 47.22], [-6.58, 4.81, 47.17], [-2.68, 1.12, 46.19], [-5.41, 7.36, 46.12], [-0.9, 2.21, 45.91], [-5.63, 2.43, 45.68], [-8.08, 6.81, 45.39], [-1.97, 3.78, 45.1], [-6.69, 4.01, 44.87], [-2.19, 6.26, 44.66], [-4.92, 5.09, 44.58], [-1.02, 1.42, 43.61], [-3.75, 2.56, 43.56], [-7.83, 0.29, 43.32], [-3.96, 0.07, 43.11], [-6.43, 3.1, 42.81], [-0.36, 6.15, 42.51], [-5.03, 5.92, 42.29], [-0.55, 3.65, 42.06], [-3.28, 4.81, 42.0], [-7.93, 1.12, 41.02], [-2.12, 7.36, 40.95], [-6.16, 2.21, 40.74], [-2.33, 2.43, 40.51], [-4.78, 6.81, 40.22], [-7.23, 3.78, 39.94], [-3.4, 4.01, 39.7], [-7.45, 6.26, 39.38], [-1.65, 5.11, 39.42], [-6.26, 1.42, 38.45], [-0.39, 2.59, 38.37], [-4.51, 0.31, 38.18], [-0.75, 0.14, 37.83], [-2.97, 3.18, 37.52], [-5.57, 6.16, 37.34], [-1.8, 5.92, 37.14], [-5.78, 3.62, 36.78], [-8.54, 4.94, 36.89], [-4.5, 1.04, 35.95], [-7.51, 0.14, 35.72], [-2.77, 2.18, 35.63], [-7.85, 2.57, 35.75], [-1.5, 6.27, 34.9], [-3.95, 3.6, 34.77], [-0.04, 4.28, 34.72], [-4.25, 6.15, 34.66], [-6.76, 5.29, 34.51]], "largest_force_eV_per_A": 0.017}, "run_times": ["structure search with the learned potential PET-MAD and D3 (152 atoms): 246 s on 16 vCPUs (AMD EPYC).", "r²SCAN+rVV10 potentials and edges of a bulk crystal in our DFT code, 2 runs (5 to 18 atoms): 6 to 12 s each on 16 vCPUs (AMD EPYC, Intel Xeon).", "HSE06 band edges of a bulk crystal in our DFT code (5 atoms): 10 s on 16 vCPUs (AMD EPYC).", "HSE06 band edges of a bulk crystal in our DFT code (18 atoms): 12 s on 60 vCPUs (AMD EPYC).", "r²SCAN+rVV10 relaxation of a slab in our DFT code, 3 runs (72 to 152 atoms): 43 to 935 s each on 16 vCPUs (Intel Xeon).", "r²SCAN+rVV10 single point of a slab in our DFT code, 3 runs (72 to 152 atoms): 117 to 501 s each on 16 vCPUs (Intel Xeon)."]}